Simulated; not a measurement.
{"formula": "La11Ru3C18", "space_group": "R-3", "property": "Bader charges", "method": {"name": "r²SCAN, with Bader's analysis of the density", "program": "our DFT code", "known_error": "In our tests on over 100 crystals, our DFT code's and VASP's mean charges of an element differed by 0.01 e in the median, and by about 0.3 e at most, in perchlorates, where our DFT code's match a calculation with all the electrons."}, "notes": ["Sites are numbered by element in the order of the structure's list, and are given only where an element's atoms differ by 0.05 e or more.", "A Bader charge is not an oxidation state: in a salt it's usually smaller, and in an alloy it also counts how the atoms share the space.", "Our own script averages the atoms' charges, and gives any maximum of the density on a bond between two like atoms of a non-metal or metalloid to those atoms.", "Electrons between the atoms, as in an electride, count as an atom's unless the density has a maximum there."], "structure": {"cell": {"a": 15.537, "c": 16.045}, "sites": [["La", "6c", 0, 0, 0.1408], ["La", "6c", 0, 0, 0.3547], ["La", "18f", 0.0866, 0.2364, 0.4194], ["La", "18f", 0.0922, 0.5184, 0.7466], ["La", "18f", 0.0885, 0.2387, 0.7509], ["Ru", "18f", 0.006, 0.3413, 0.9172], ["C", "18f", 0.0474, 0.2461, 0.5849], ["C", "18f", 0.051, 0.2358, 0.2491], ["C", "18f", 0.0538, 0.2503, 0.9165], ["C", "18f", 0.0622, 0.1561, 0.2479], ["C", "18f", 0.0828, 0.1834, 0.9168], ["C", "18f", 0.0805, 0.1828, 0.5852]], "relaxed_in": "r²SCAN", "starting_structure": "a guess, made by putting other elements into another crystal's structure, and relaxing or resizing it with learned potentials"}, "values": {"mean_charges_e": {"La": 1.65, "Ru": -0.17, "C": -0.98}, "charges_of_unlike_sites_e": {"La1": 1.55, "La2": 1.48, "La3": 1.67, "La4": 1.7, "La5": 1.68, "C1": -1.03, "C2": -0.99, "C3": -1.02, "C4": -0.99, "C5": -0.93, "C6": -0.93}, "mean_basin_volumes_Å3": {"La": 21.9, "Ru": 24.8, "C": 13.6}}, "ground_state": {"method": "r²SCAN", "program": "our DFT code", "energy_above_hull_meV_per_atom": 0, "magnetic_order": "none"}, "run_times": {"this_property": ["Our DFT code, r²SCAN single point with Bader charges (64 atoms, 81 k-points): 4.1 min on 16 vCPUs (Intel Xeon)."]}}